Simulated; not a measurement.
{"series": "Ni at the grain boundaries of Mo (bcc)", "what_changes": "the boundary", "about": "These values are gathered from the members' own records, and the series may have further members that aren't given here. A pair of members is compared in the methods that have both. The methods disagree on it if two put it in opposite orders, each by more than any stated margin, and it's otherwise too close to tell if one is within that margin. Signs are counted likewise. A percentage is null where the mean size is within the margin. Agreement between methods doesn't show that they're right.", "quantities": [{"quantity": "segregation energy, in eV: the guest's lowest form at the boundary less its lowest in the bulk, so negative where it's bound", "methods_and_checks": ["r²SCAN relaxations, from a learned potential's search, with the other methods as single points on those structures, scaled to their own lattices. They're at 0 K, with one guest in a small periodic cell. In our tests on 14 cases in metals, twice the area moved the lowest segregation energy by 0.04 eV on average (6% of the mean size, and at most 0.20 eV), and the change in the work of separation by 0.05 eV on average (5% of the mean size, and at most 0.39 eV). Harder searches on other potentials found a form over 0.05 eV lower, in the bulk or at the boundary, in none of 40 random cases, and on the faces in 1 of 40. This sort missed its lab check, of segregation energies in metals. Differences between guests' enthalpies in one metal were off by 0.43 eV, or 139% of their measured size. The median of three of our higher-energy boundaries stood for a polycrystal. Ours is the lowest site's energy at 0 K, while a measurement is made hot, and averages over many sites."], "members": [{"member": "Σ3 (112)[1-10] symmetric tilt boundary", "r²SCAN": -0.43, "PBEsol": -0.41, "RPBE": -0.39}, {"member": "Σ3 (110) twist boundary", "r²SCAN": -0.4, "PBEsol": -0.38, "RPBE": -0.36}, {"member": "Σ5 (310)[001] symmetric tilt boundary", "r²SCAN": -0.75, "PBEsol": -0.72, "RPBE": -0.67}, {"member": "Σ13 (431)[-111] symmetric tilt boundary", "r²SCAN": -1.06, "PBEsol": -1.0, "RPBE": -0.9}, {"member": "Σ11 (332)[1-10] symmetric tilt boundary", "r²SCAN": -1.54, "PBEsol": -1.4, "RPBE": -1.3}, {"member": "Σ13 (510)[001] symmetric tilt boundary", "r²SCAN": -1.63, "PBEsol": -1.54, "RPBE": -1.37}, {"member": "Σ7 (321)[-111] symmetric tilt boundary", "r²SCAN": -1.35, "PBEsol": -1.29, "RPBE": -1.17}, {"member": "Σ3 (111)[1-10] symmetric tilt boundary", "r²SCAN": -1.59, "PBEsol": -1.49, "RPBE": -1.35}, {"member": "Σ11 (113)[1-10] symmetric tilt boundary", "r²SCAN": -1.53, "PBEsol": -1.4, "RPBE": -1.29}, {"member": "Σ17 (530)[001] symmetric tilt boundary", "r²SCAN": -1.28, "PBEsol": -1.16, "RPBE": -1.11}, {"member": "Σ9 (114)[1-10] symmetric tilt boundary", "r²SCAN": -1.51, "PBEsol": -1.45, "RPBE": -1.28}, {"member": "Σ19 (116)[1-10] symmetric tilt boundary", "r²SCAN": -1.76, "PBEsol": -1.71, "RPBE": -1.51}, {"member": "Σ5 (210)[001] symmetric tilt boundary", "r²SCAN": -1.54, "PBEsol": -1.49, "RPBE": -1.37}, {"member": "Σ9 (221)[1-10] symmetric tilt boundary", "r²SCAN": -2.02, "PBEsol": -1.88, "RPBE": -1.75}, {"member": "Σ5 (001) twist boundary", "r²SCAN": -1.27, "PBEsol": -1.19, "RPBE": -1.1}], "agreement": {"margin": 0.05, "all methods": {"on_each_member's_sign": {"agree": 15, "disagree": 0}, "on_each_pair's_order": {"agree": 92, "disagree": 0, "too_close_to_tell": 13}}, "PBEsol against r²SCAN": {"on_each_member's_sign": {"agree": 15, "disagree": 0}, "on_each_pair's_order": {"agree": 92, "disagree": 0, "too_close_to_tell": 13}, "mean_difference": 0.0767, "mean_absolute_difference_as_percent_of_the_mean_size": 5.8, "mean_absolute_difference_in_changes_between_members_as_percent_of_their_mean_size": 9.4}, "RPBE against r²SCAN": {"on_each_member's_sign": {"agree": 15, "disagree": 0}, "on_each_pair's_order": {"agree": 93, "disagree": 0, "too_close_to_tell": 12}, "mean_difference": 0.183, "mean_absolute_difference_as_percent_of_the_mean_size": 13.9, "mean_absolute_difference_in_changes_between_members_as_percent_of_their_mean_size": 16.5}}}, {"quantity": "change in the ideal work of separation, in eV for each guest, when the boundary is parted into two free faces, with the guest in its lowest form on or just under either face", "methods_and_checks": ["r²SCAN relaxations, from a learned potential's search, with the other methods as single points on those structures, scaled to their own lattices. They're at 0 K, with one guest in a small periodic cell. In our tests on 14 cases in metals, twice the area moved the lowest segregation energy by 0.04 eV on average (6% of the mean size, and at most 0.20 eV), and the change in the work of separation by 0.05 eV on average (5% of the mean size, and at most 0.39 eV). Harder searches on other potentials found a form over 0.05 eV lower, in the bulk or at the boundary, in none of 40 random cases, and on the faces in 1 of 40. This sort passed its lab check, of the sign of a guest's effect on cohesion in metals. Most of those measurements are loose, and the size of the change is unchecked."], "members": [{"member": "Σ3 (112)[1-10] symmetric tilt boundary", "r²SCAN": -0.62, "PBEsol": -0.61, "RPBE": -0.61}, {"member": "Σ3 (110) twist boundary", "r²SCAN": -0.38, "PBEsol": -0.37, "RPBE": -0.4}, {"member": "Σ5 (310)[001] symmetric tilt boundary", "r²SCAN": -0.77, "PBEsol": -0.75, "RPBE": -0.76}, {"member": "Σ13 (431)[-111] symmetric tilt boundary", "r²SCAN": -0.2, "PBEsol": -0.2, "RPBE": -0.29}, {"member": "Σ11 (332)[1-10] symmetric tilt boundary", "r²SCAN": 0.23, "PBEsol": 0.12, "RPBE": 0.05}, {"member": "Σ13 (510)[001] symmetric tilt boundary", "r²SCAN": -0.15, "PBEsol": -0.13, "RPBE": -0.27}, {"member": "Σ7 (321)[-111] symmetric tilt boundary", "r²SCAN": 0.09, "PBEsol": 0.08, "RPBE": -0.03}, {"member": "Σ3 (111)[1-10] symmetric tilt boundary", "r²SCAN": 0.36, "PBEsol": 0.32, "RPBE": 0.17}, {"member": "Σ11 (113)[1-10] symmetric tilt boundary", "r²SCAN": 0.06, "PBEsol": -0.02, "RPBE": -0.09}, {"member": "Σ17 (530)[001] symmetric tilt boundary", "r²SCAN": -0.24, "PBEsol": -0.32, "RPBE": -0.34}, {"member": "Σ9 (114)[1-10] symmetric tilt boundary", "r²SCAN": -0.01, "PBEsol": -0.03, "RPBE": -0.15}, {"member": "Σ19 (116)[1-10] symmetric tilt boundary", "r²SCAN": 0.02, "PBEsol": 0.06, "RPBE": -0.11}, {"member": "Σ5 (210)[001] symmetric tilt boundary", "r²SCAN": -0.1, "PBEsol": -0.11, "RPBE": -0.19}, {"member": "Σ9 (221)[1-10] symmetric tilt boundary", "r²SCAN": 0.55, "PBEsol": 0.43, "RPBE": 0.33}, {"member": "Σ5 (001) twist boundary", "note": "The host's moves on the faces count from a stored cell, which moves by up to 0.5 Å with no guest.", "r²SCAN": -0.34, "PBEsol": -0.45, "RPBE": -0.47}], "agreement": {"margin": 0.05, "all methods": {"on_each_member's_sign": {"agree": 10, "disagree": 2, "too_close_to_tell": 3}, "on_each_pair's_order": {"agree": 93, "disagree": 0, "too_close_to_tell": 12}}, "PBEsol against r²SCAN": {"on_each_member's_sign": {"agree": 12, "disagree": 0, "too_close_to_tell": 3}, "on_each_pair's_order": {"agree": 94, "disagree": 0, "too_close_to_tell": 11}, "mean_difference": -0.032, "mean_absolute_difference_as_percent_of_the_mean_size": 16.5, "mean_absolute_difference_in_changes_between_members_as_percent_of_their_mean_size": 15.3}, "RPBE against r²SCAN": {"on_each_member's_sign": {"agree": 10, "disagree": 1, "too_close_to_tell": 4}, "on_each_pair's_order": {"agree": 97, "disagree": 0, "too_close_to_tell": 8}, "mean_difference": -0.111, "mean_absolute_difference_as_percent_of_the_mean_size": 41.3, "mean_absolute_difference_in_changes_between_members_as_percent_of_their_mean_size": 19.0}}}]}